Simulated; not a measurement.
{"title": "Diffusion of He through IrO₂, as an interstitial", "series": ["He in conducting borides, oxides and phosphides, between the sites", "Light impurities in IrO₂, between the sites"], "method": "Plane-wave PAW DFT in VASP 6.6.1, in a neutral periodic cell of the ideal crystal, of fixed size, with no spin–orbit coupling. The supercells have no spin, though PBEsol tested the guest's main structures for a moment. The learned potentials PET-MAD-S 1.6 and PET-OMAD-S 1.0 proposed structures and shaped the optimiser's steps, and give none of the values. r²SCAN relaxed them with quicker settings: a coarse 2×2×2 k-mesh, a smearing of 0.2 eV, a cutoff of 400 eV, and softer PAW datasets, some with fewer semicore shells. Those also gave the guest's force constants, by central differences with the host held still. Its final energies are single points at 500 eV, with the recommended or harder datasets, on a 5×5×5 mesh in the coarse mesh's density (Harris's energy), extrapolated from a smearing of 0.1 eV to none. For those each structure was given any symmetry that it had within 0.1 Å, and stretched to those datasets' lattice, which was relaxed at 800 eV. r²SCAN+rVV10, PBEsol and RPBE gave single points at those structures on the coarse mesh, stretched to each one's own lattice (for r²SCAN+rVV10 only to first order, by the pressure), and take r²SCAN's correction for the mesh and its force constants. Each relaxed its own gases and elements.", "search": "Between them the potentials found 10 forms and tried 24 paths. r²SCAN's runs on those that could matter numbered 3 for single points, 1 for relaxations and 2 for searches for saddles. Each new saddle that converged was followed down to its ends. Twenty random cases were searched again, harder and from another seed but with the same potentials. They gave no path that was over 0.02 eV (1%) lower. The guest may push out a host atom that stays near, but the crystal has no other defect. In a real film, grain boundaries are often much faster than the lattice.", "definitions": "A migration barrier is the highest saddle of the lowest path found on which the guest can travel without end in those directions, over its lowest form. Directions are on the conventional cell's three axes. The diffusivity is a lone interstitial's, from harmonic transition-state theory for each hop found, summed over the crystal's network of them. It counts only the guest's own vibrations, and leaves out the host's, tunnelling, recrossing, expansion, melting and changes of phase. The theory fails where a barrier is under a few kT, and an error of 0.1 eV is 0.75 decades at 400 °C. The activation energy and D₀ are those of the tangent to ln D against 1/kT. The permeability is the interstitials' steady flux times a film's thickness, with 1 bar of each named gas on one side and no guest on the other. It assumes a dilute solution, surfaces in equilibrium with the gases, and that no compound of the guest forms, so under a reactive gas it's only a coefficient, to be scaled down to the guest's real activity. A relaxation volume is the defect's swelling of the crystal at a fixed shape: the rise in the cell's pressure times its volume, over the bulk modulus for an even scaling of the perfect crystal. A free crystal's can differ much where the crystal is anisotropic or its atoms shift under pressure, and a small one even in sign. The strain energy is roughly what the even swelling would release, and hasn't been taken off.", "known_errors": "We found no sound measurement for this sort of guest and host, so these values are unchecked. In tests, a still finer mesh moved barriers by up to 0.04 eV (3%) in eight cases, harder datasets at 600 eV by up to 0.01 eV (1%) in six, and a self-consistent density by as much in five. The fine mesh's own correction can be 0.2 eV (about 10%), so the path that the coarse one chose may not be quite the lowest. The cell's size wasn't tested. Relaxation volumes come from the coarse mesh, and were up to 12% off for five interstitials, and probably about 20% for copper's vacancy, though one doubtful test gave 50%. A hop that seemed to lie well under the highest had only one single point, which can miss its top.", "doubts": ["Some of these results are doubtful; see the notes after them."], "host": {"name": "IrO₂", "structure": "rutile", "space_group": "P4_2/mnm (136)", "r²SCAN lattice constants, Å": [4.505, 4.505, 3.177], "r²SCAN bulk modulus, under a uniform stretch with no relaxation, GPa": 307, "supercell": "144 sites, about 13 Å or more from their images", "formation energy, eV per atom": {"r²SCAN": -0.89, "r²SCAN+rVV10": -0.94, "PBEsol": -0.85, "RPBE": -0.58}, "r²SCAN mean Bader charges, e": {"Ir": 1.75, "O": -0.87}}, "traps": "In r²SCAN, the Ir vacancy binds this guest by 1.04 eV. In r²SCAN, the O vacancy binds this guest by 0.17 eV. Such traps lower the effective diffusivity, but not the steady permeation by interstitials.", "values": {"migration barrier along [0 0 1], eV": {"static": {"r²SCAN": 0.07, "r²SCAN+rVV10": 0.08, "PBEsol": 0.06, "RPBE": 0.05}, "with zero-point energies": {"r²SCAN": 0.06, "r²SCAN+rVV10": 0.07, "PBEsol": 0.06, "RPBE": 0.04}}, "migration barrier in all three dimensions, eV": {"static": {"r²SCAN": 1.6, "r²SCAN+rVV10": 1.64, "PBEsol": 1.54, "RPBE": 1.49}, "with zero-point energies": {"r²SCAN": 1.63, "r²SCAN+rVV10": 1.67, "PBEsol": 1.57, "RPBE": 1.52}}, "agreement": "r²SCAN, r²SCAN+rVV10, PBEsol and RPBE put the lowest static barrier from 0.05 to 0.08 eV, a spread of 43% of r²SCAN's value.", "diffusivity in the fastest direction": {"direction, in r²SCAN at 400 °C": "along [0 0 1]", "log₁₀ D, with D in m²/s": {"100 °C": {"r²SCAN": -7.8, "r²SCAN+rVV10": -8.0, "PBEsol": -7.7, "RPBE": -7.5}, "400 °C": {"r²SCAN": -7.4, "r²SCAN+rVV10": -7.5, "PBEsol": -7.3, "RPBE": -7.2}, "800 °C": {"r²SCAN": -7.2, "r²SCAN+rVV10": -7.2, "PBEsol": -7.2, "RPBE": -7.1}}, "activation energy at 400 °C, eV": {"r²SCAN": 0.07, "r²SCAN+rVV10": 0.08, "PBEsol": 0.06, "RPBE": 0.05}, "log₁₀ D₀ at 400 °C, with D₀ in m²/s": {"r²SCAN": -6.9, "r²SCAN+rVV10": -6.9, "PBEsol": -6.9, "RPBE": -6.9}}, "diffusivity in the slowest direction": {"direction, in r²SCAN at 400 °C": "within the (0 0 1) plane", "log₁₀ D, with D in m²/s": {"100 °C": {"r²SCAN": -28.7, "r²SCAN+rVV10": -29.2, "PBEsol": -27.8, "RPBE": -27.2}, "400 °C": {"r²SCAN": -18.9, "r²SCAN+rVV10": -19.2, "PBEsol": -18.4, "RPBE": -18.0}, "800 °C": {"r²SCAN": -14.3, "r²SCAN+rVV10": -14.5, "PBEsol": -14.0, "RPBE": -13.8}}, "activation energy at 400 °C, eV": {"r²SCAN": 1.62, "r²SCAN+rVV10": 1.67, "PBEsol": 1.56, "RPBE": 1.51}, "log₁₀ D₀ at 400 °C, with D₀ in m²/s": {"r²SCAN": -6.7, "r²SCAN+rVV10": -6.7, "PBEsol": -6.7, "RPBE": -6.7}}, "log₁₀ of the permeability in the fastest direction, in atoms m⁻¹ s⁻¹": {"under He": {"100 °C": {"r²SCAN": -13.9, "r²SCAN+rVV10": -13.1, "PBEsol": -13.0, "RPBE": -16.1}, "400 °C": {"r²SCAN": -0.7, "r²SCAN+rVV10": -0.3, "PBEsol": -0.2, "RPBE": -1.9}, "800 °C": {"r²SCAN": 5.5, "r²SCAN+rVV10": 5.7, "PBEsol": 5.8, "RPBE": 4.7}}}}, "the lowest form, in r²SCAN": {"form": "The guest lies 1.64 Å from the nearest site, which is one of O.", "guest's nearest atoms' distances, Å": {"O": [1.92, 1.92, 2.26, 2.26, 2.26, 2.26], "Ir": [2.31, 2.31]}, "guest's Bader charge, e": -0.04, "guest's Bader volume, Å³": 4.3, "quanta of the guest's vibrations, meV": [30, 66, 127], "relaxation volume, Å³": 1.9, "strain energy of the fixed cell, eV": 0.0, "atoms around the guest (x y z from it, Å)": "O -1.59 1.07 0.00; O 1.59 -1.07 0.00; O -0.85 -1.39 -1.57; O 0.85 1.39 -1.57; O -0.85 -1.39 1.57; O 0.85 1.39 1.57; Ir -0.02 2.31 0.00; Ir 0.02 -2.31 0.00; Ir -2.26 0.02 -1.58; Ir 2.26 -0.02 -1.58; Ir -2.26 0.02 1.58; Ir 2.26 -0.02 1.58; O -3.12 -0.85 0.00; O 3.12 0.85 0.00"}, "the highest saddle for travel along [0 0 1], in r²SCAN": {"on a hop in which": "the guest moves 1.59 Å", "form": "The guest lies 1.82 Å from the nearest site, which is one of O.", "guest's nearest atoms' distances, Å": {"O": [1.97, 1.97, 1.97, 1.97], "Ir": [2.42, 2.42, 2.42, 2.42]}, "guest's Bader charge, e": -0.05, "guest's Bader volume, Å³": 4.2, "quanta of the guest's vibrations across the path, meV": [106, 106], "relaxation volume, Å³": 2.3, "strain energy of the fixed cell, eV": 0.0, "atoms around the guest (x y z from it, Å)": "O -1.51 0.98 -0.80; O 1.51 -0.98 -0.80; O -0.98 -1.51 0.80; O 0.98 1.51 0.80; Ir 0.00 2.29 -0.79; Ir 0.00 -2.29 -0.79; Ir -2.29 0.00 0.79; Ir 2.29 0.00 0.79; O -0.86 -1.38 -2.37; O 0.86 1.38 -2.37; O 1.38 -0.86 2.37; O -1.38 0.86 2.37; Ir -2.27 0.01 -2.38; Ir 2.27 -0.01 -2.38; Ir -0.01 -2.27 2.38; Ir 0.01 2.27 2.38; O -3.14 -0.85 -0.80; O 3.14 0.85 -0.80; O -0.85 3.14 0.80; O 0.85 -3.14 0.80"}, "the highest saddle for travel in all three dimensions, in r²SCAN": {"on a hop in which": "the guest moves 3.19 Å", "form": "The guest lies 1.73 Å from the nearest site, which is one of O.", "guest's nearest atoms' distances, Å": {"O": [1.81, 1.81, 1.92, 1.92], "Ir": [2.0, 2.1, 2.1]}, "guest's Bader charge, e": -0.05, "guest's Bader volume, Å³": 3.4, "quanta of the guest's vibrations across the path, meV": [132, 141], "relaxation volume, Å³": 4.5, "strain energy of the fixed cell, eV": 0.01, "atoms around the guest (x y z from it, Å)": "O 0.51 -0.51 -1.66; O 0.51 -0.51 1.66; O -1.91 0.16 0.00; O -0.16 1.91 0.00; Ir 1.41 -1.41 0.00; Ir -0.95 0.95 -1.62; Ir -0.95 0.95 1.62; O -0.02 -2.75 0.00; O 2.75 0.02 0.00; Ir 1.33 3.17 0.00; Ir -3.17 -1.33 0.00"}, "path": {"about": "These hops can be repeated without end, with any steps between forms that differ by under 0.35 Å, which are taken to have no barrier and aren't listed. Energies here are r²SCAN's with the quicker settings, which can be 0.1 eV or more off, over form A, which is the lowest. A form with no energy wasn't fully relaxed in DFT, and its shape may be a learned potential's.", "forms": {"A": {"energy, eV": 0.0, "form": "The guest lies 1.64 Å from the nearest site, which is one of O.", "guest's nearest atoms' distances, Å": {"O": [1.92, 1.92, 2.26, 2.26, 2.26, 2.26], "Ir": [2.31, 2.31]}}}, "hops": [{"from": "A", "to": "A", "in which": "the guest moves 1.59 Å", "top, eV": 0.07}]}, "notes_on_the_results": {"doubts": ["With zero-point energies the barrier is under 2 kT at 400 °C, so the diffusivities are only rough."]}, "run_times": ["a perfect crystal, relaxed in r²SCAN in VASP, 3 runs (1 to 6 atoms): 86 to 685 s each on 32 vCPUs (AMD EPYC, Intel Xeon).", "a perfect crystal, relaxed in PBEsol in VASP, 2 runs (1 to 6 atoms): 42 to 514 s each on 32 vCPUs (AMD EPYC).", "a perfect crystal, relaxed in RPBE in VASP, 2 runs (1 to 6 atoms): 52 to 470 s each on 32 vCPUs (AMD EPYC).", "a perfect crystal, relaxed in r²SCAN+rVV10 in VASP, 2 runs (1 to 6 atoms): 92 to 683 s each on 32 vCPUs (AMD EPYC).", "a reference gas, relaxed in r²SCAN in VASP, with its vibrations, 2 runs (1 to 2 atoms): 48 to 478 s each on 16 vCPUs (AMD EPYC).", "a reference gas, relaxed in PBEsol in VASP, with its vibrations, 2 runs (1 to 2 atoms): 33 to 297 s each on 16 vCPUs (AMD EPYC).", "a reference gas, relaxed in RPBE in VASP, with its vibrations, 2 runs (1 to 2 atoms): 43 to 297 s each on 16 vCPUs (AMD EPYC).", "a reference gas, relaxed in r²SCAN+rVV10 in VASP, with its vibrations, 2 runs (1 to 2 atoms): 65 to 1,077 s each on 16 vCPUs (AMD EPYC).", "single points in r²SCAN and r²SCAN+rVV10 in VASP, with Bader charges by critic2, and r²SCAN's levels on the fine mesh, 4 runs (144 to 145 atoms): 5,995 to 8,943 s each on 32 vCPUs (AMD EPYC, Intel Xeon).", "a PBEsol single point in VASP, on the coarse mesh, 4 runs (144 to 145 atoms): 1,045 to 1,549 s each on 16 vCPUs (AMD EPYC).", "a RPBE single point in VASP, on the coarse mesh, 4 runs (144 to 145 atoms): 1,299 to 2,446 s each on 16 vCPUs (AMD EPYC, Intel Xeon).", "a search for forms and paths with the learned potential PET-MAD-S 1.6, which only proposes structures (145 atoms): 877 s on 8 vCPUs (AMD EPYC).", "a search for forms and paths with the learned potential PET-OMAD-S 1.0, which only proposes structures (145 atoms): 381 s on 8 vCPUs (AMD EPYC).", "the choice of the next runs, with any further paths from the learned potential PET-MAD-S 1.6, 3 runs: 1 to 2 s each on 4 vCPUs (AMD EPYC, Intel Xeon).", "a r²SCAN single point in VASP, to screen a proposed structure, 3 runs (145 atoms): 1,224 to 1,609 s each on 16 vCPUs (AMD EPYC, Intel Xeon).", "a r²SCAN relaxation in VASP, with the guest's force constants (145 atoms): 2,231 s on 32 vCPUs (AMD EPYC).", "a r²SCAN search for a saddle in VASP, with the guest's force constants and a descent to its ends, 2 runs (145 atoms): 3,776 to 4,640 s each on 32 vCPUs (Intel Xeon).", "PBEsol single points in VASP, with and without spin, 2 runs (145 atoms): 2,354 to 2,497 s each on 16 vCPUs (AMD EPYC, Intel Xeon)."]}